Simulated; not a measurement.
{"formula": "LaRhGa2", "space_group": "Cmcm", "property": "Bader charges", "method": {"name": "r²SCAN, with Bader's analysis of the density", "program": "our DFT code", "known_error": "In our tests on over 100 crystals, our DFT code's and VASP's mean charges of an element differed by 0.01 e in the median, and by about 0.3 e at most, in perchlorates, where our DFT code's match a calculation with all the electrons."}, "notes": ["A Bader charge is not an oxidation state: in a salt it's usually smaller, and in an alloy it also counts how the atoms share the space.", "Our own script averages the atoms' charges, and gives any maximum of the density on a bond between two like atoms of a non-metal or metalloid to those atoms.", "Electrons between the atoms, as in an electride, count as an atom's unless the density has a maximum there."], "structure": {"cell": {"a": 4.255, "b": 10.371, "c": 7.281}, "sites": [["La", "4c", 0, 0.0621, 0.25], ["Rh", "4c", 0, 0.7923, 0.25], ["Ga", "8f", 0, 0.3404, 0.0544]], "relaxed_in": "r²SCAN", "starting_structure": "a guess, made by putting other elements into another crystal's structure, and relaxing or resizing it with learned potentials"}, "values": {"mean_charges_e": {"La": 1.42, "Rh": -1.2, "Ga": -0.11}, "mean_basin_volumes_Å3": {"La": 22.1, "Rh": 21.2, "Ga": 18.5}}, "ground_state": {"method": "r²SCAN", "program": "our DFT code", "energy_above_hull_meV_per_atom": 56, "magnetic_order": "none"}, "run_times": {"this_property": ["Our DFT code, r²SCAN single point with Bader charges (8 atoms, 540 k-points): 50 s on 4 vCPUs (Intel Xeon)."]}}